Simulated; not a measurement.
{"formula": "FrRb(O2)2", "space_group": "C2/m", "property": "Bader charges", "method": {"name": "r²SCAN, with Bader's analysis of the density", "program": "our DFT code", "known_error": "In our tests on over 100 crystals, our DFT code's and VASP's mean charges of an element differed by 0.01 e in the median, and by about 0.3 e at most, in perchlorates, where our DFT code's match a calculation with all the electrons."}, "notes": ["A Bader charge is not an oxidation state: in a salt it's usually smaller, and in an alloy it also counts how the atoms share the space.", "Our own script averages the atoms' charges, and gives any maximum of the density on a bond between two like atoms of a non-metal or metalloid to those atoms.", "The values leave out spin–orbit coupling.", "The remaining notes are on the crystal's structure and ground state.", "Nearly all the compounds of Fr from which the hull is built are copies of like elements' compounds, so a missing competing phase is likelier than usual.", "Where the moments lie on non-metals, the gap in r²SCAN can be far narrower than a hybrid functional's.", "r²SCAN can choose the wrong magnetic order, or give one to a crystal that really has none."], "caution": "The crystal's structure or ground state is in some doubt; see the notes after the results.", "structure": {"cell": {"a": 8.465, "b": 4.101, "c": 8.628, "beta": 116.27}, "sites": [["Fr", "2a", 0, 0, 0], ["Rb", "2d", 0, 0.5, 0.5], ["O", "4i", 0.1913, 0, 0.772], ["O", "4i", 0.2868, 0, 0.6839]], "relaxed_in": "r²SCAN", "starting_structure": "a guess, made by putting other elements into another crystal's structure, with its cell estimated from like compounds, by learned potentials and a fit to DFT's volumes"}, "values": {"mean_charges_e": {"Fr": 0.9, "Rb": 0.89, "O": -0.45}, "mean_basin_volumes_Å3": {"Fr": 39.5, "Rb": 26.3, "O": 17.1}}, "ground_state": {"method": "r²SCAN", "program": "our DFT code", "energy_above_hull_meV_per_atom": 4, "magnetic_order": "ferromagnetic", "kind_of_order_is_decided_in_this_method": false}, "notes_on_the_results": {"notes": ["The remaining notes are on the crystal's structure and ground state.", "The magnetic order is undecided, since the lowest states are too close to rank with confidence.", "The gap depends on the order: in r²SCAN and on the same k-points, another state, with opposed spins and no net moment, has a gap that is 0.09 eV wider."]}, "run_times": {"this_property": ["Our DFT code, r²SCAN single point with Bader charges (6 atoms, 400 k-points, spin-polarised): 14 s on 16 vCPUs (AMD EPYC)."]}}